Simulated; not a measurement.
{"formula": "YSiO", "space_group": "R-3m", "property": "elastic stiffness", "method": {"name": "r²SCAN, from the stresses under strains of about 1% with the atoms relaxed, at 0 K", "program": "dft", "known_error": "In our tests of r²SCAN on semiconductors and insulators without moments, the bulk modulus was typically 6% from the measured one (167 crystals), and the shear modulus 4%, mostly too high (57)."}, "notes": ["The constants are the independent ones, in Voigt's notation, with x along a and y in the plane of a and b.", "The first three moduli are a polycrystal's, as Hill's means of Reuss's and Voigt's bounds, and they give the sound speeds and the Debye temperature. The hydrostatic bulk modulus is a single crystal's, in the limit of zero pressure. The minimum conductivity is Cahill's estimate of what vibrations alone would carry in the same solid fully disordered, at high temperature, and isn't the crystal's.", "An elastically stable crystal can still have unstable vibrations."], "structure": {"cell": {"a": 3.783, "c": 25.007}, "sites": [["Y", "6c", 0, 0, 0.2239], ["Si", "6c", 0, 0, 0.3528], ["O", "6c", 0, 0, 0.1315]], "relaxed_in": "r²SCAN", "starting_structure": "a guess, made by putting other elements into another crystal's structure, and relaxing or resizing it with learned potentials"}, "values": {"bulk_modulus_GPa": 113, "shear_modulus_GPa": 70.4, "young_modulus_GPa": 175, "poisson_ratio": 0.24, "elastically_stable": true, "elastic_constants_GPa": {"C11": 216, "C12": 83.1, "C13": 57.0, "C33": 197, "C44": 73.0, "C14": 10.2}, "density_g_per_cm3": 4.28, "hydrostatic_bulk_modulus_GPa": 113, "bulk_modulus_bounds_GPa": [113, 114], "shear_modulus_bounds_GPa": [69.6, 71.2], "universal_anisotropy_index": 0.13, "bulk_over_shear_modulus": 1.61, "young_moduli_along_x_y_z_GPa": [174, 174, 175], "linear_compressibilities_along_x_y_z_per_TPa": [2.67, 2.67, 3.54], "longitudinal_sound_speed_km_per_s": 6.96, "transverse_sound_speed_km_per_s": 4.06, "mean_sound_speed_km_per_s": 4.5, "debye_temperature_K": 519, "minimum_lattice_thermal_conductivity_W_per_m_K": 1.3}, "ground_state": {"method": "r²SCAN", "program": "dft", "energy_above_hull_meV_per_atom": 0, "magnetic_order": "none"}, "notes_on_the_results": {"notes": ["The remaining notes are on the crystal's structure and ground state.", "At its size, the gap in r²SCAN is typically 20 to 40% too narrow, by our tests, and can be under half the real one."]}, "run_times": {"this_property": ["r²SCAN relaxation in a fixed cell for the elastic constants, 4 runs (6 atoms, 578 k-points): from 10 s to 15 s (both of those: 4 steps) on 16 vCPUs (AMD EPYC), summing to 50 s."]}}